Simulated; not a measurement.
{"series": "The size of Cu on a site of Zn in crystals with a gap, at the charge 0", "what_changes": "the host", "about": "These values are gathered from the members' own records, and the series may have further members that aren't given here. A pair of members is compared in the methods that have both. The methods disagree on it if two put it in opposite orders, each by more than any stated margin, and it's otherwise too close to tell if one is within that margin. Signs are counted likewise. A percentage is null where the mean size is within the margin. Agreement between methods doesn't show that they're right.", "quantities": [{"quantity": "the relaxation volume, in Å³", "methods_and_checks": ["Plane-wave PAW DFT, from supercells' stresses, with each method on its own lattice. Against measurements, and as a share of their mean size, HSE06 missed the volumes of 12 dopants in Si, Ge, GaAs and diamond by 20% on average, the pressure shifts of 16 levels in Si, Ge, GaAs and InP by 19%, and the traceless dipoles of 6 defects in Si and diamond by 26%, with every clear sign right. Most of those levels' shifts are largely the band's own. No other host was checked, and so no oxide or nitride."], "members": [{"member": "wurtzite ZnO", "HSE06": -0.2, "DD-r²SCAN": -0.1, "r²SCAN": -0.3}, {"member": "zinc-blende ZnS", "HSE06": -2.6, "DD-r²SCAN": -2.5, "r²SCAN": -3.6}, {"member": "zinc-blende ZnSe", "HSE06": -3.3, "DD-r²SCAN": -3.2, "r²SCAN": -4.2}, {"member": "zinc-blende ZnTe", "HSE06": -6.8, "DD-r²SCAN": -6.7, "r²SCAN": -7.5}], "agreement": {"margin": 0.7, "all methods": {"on_each_member's_sign": {"agree": 3, "disagree": 0, "too_close_to_tell": 1}, "on_each_pair's_order": {"agree": 5, "disagree": 0, "too_close_to_tell": 1}}, "DD-r²SCAN against HSE06": {"on_each_member's_sign": {"agree": 3, "disagree": 0, "too_close_to_tell": 1}, "on_each_pair's_order": {"agree": 5, "disagree": 0, "too_close_to_tell": 1}, "mean_difference": 0.1, "mean_absolute_difference_as_percent_of_the_mean_size": 3.1, "mean_absolute_difference_in_changes_between_members_as_percent_of_their_mean_size": 0.0}, "r²SCAN against HSE06": {"on_each_member's_sign": {"agree": 3, "disagree": 0, "too_close_to_tell": 1}, "on_each_pair's_order": {"agree": 5, "disagree": 0, "too_close_to_tell": 1}, "mean_difference": -0.675, "mean_absolute_difference_as_percent_of_the_mean_size": 20.9, "mean_absolute_difference_in_changes_between_members_as_percent_of_their_mean_size": 14.1}}}]}